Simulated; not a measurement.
{"formula": "Nb9Mo", "space_group": "P2_1/m", "property": "Bader charges", "method": {"name": "r²SCAN, with Bader's analysis of the density", "program": "our DFT code", "known_error": "In our tests on over 100 crystals, our DFT code's and VASP's mean charges of an element differed by 0.01 e in the median, and by about 0.3 e at most, in perchlorates, where our DFT code's match a calculation with all the electrons."}, "notes": ["Sites are numbered by element in the order of the structure's list, and are given only where an element's atoms differ by 0.05 e or more.", "A Bader charge is not an oxidation state: in a salt it's usually smaller, and in an alloy it also counts how the atoms share the space.", "Our own script averages the atoms' charges, and gives any maximum of the density on a bond between two like atoms of a non-metal or metalloid to those atoms.", "Electrons between the atoms, as in an electride, count as an atom's unless the density has a maximum there."], "values": {"mean_charges_e": {"Nb": 0.08, "Mo": -0.69}, "charges_of_unlike_sites_e": {"Nb1": 0.01, "Nb2": 0.08, "Nb3": 0.02, "Nb4": 0.25, "Nb5": 0.05, "Nb6": 0.04, "Nb7": 0.25, "Nb8": 0.02, "Nb9": -0.03}, "mean_basin_volumes_Å3": {"Nb": 17.6, "Mo": 19.1}}, "structure": {"cell": {"a": 8.002, "b": 4.638, "c": 9.911, "beta": 105.29}, "sites": [["Nb", "2e", 0.0475, 0.25, 0.3987], ["Nb", "2e", 0.1544, 0.25, 0.6956], ["Nb", "2e", 0.2511, 0.25, 0.0022], ["Nb", "2e", 0.3559, 0.25, 0.3077], ["Nb", "2e", 0.5484, 0.25, 0.8928], ["Nb", "2e", 0.6502, 0.25, 0.198], ["Nb", "2e", 0.7424, 0.25, 0.5008], ["Nb", "2e", 0.8524, 0.25, 0.8009], ["Nb", "2e", 0.9498, 0.25, 0.1013], ["Mo", "2e", 0.4496, 0.25, 0.5994]], "relaxed_in": "r²SCAN", "starting_structure": "a guess, made by putting other elements into another crystal's structure, and relaxing or resizing it with learned potentials"}, "ground_state": {"method": "r²SCAN", "program": "our DFT code", "energy_above_hull_meV_per_atom": 5, "magnetic_order": "none"}, "run_times": {"this_property": ["Our DFT code, r²SCAN single point with Bader charges (20 atoms, 240 k-points): 57 s on 16 vCPUs (Intel Xeon)."]}}